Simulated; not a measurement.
{"formula": "TlPbPSe4", "space_group": "Pna2_1", "property": "band gap", "method": {"name": "HSE06, without phonons or spin–orbit coupling, but for the values that name the coupling", "program": "dft", "known_error": "In our tests on 150 semiconductors to which it gave 1 to 4 eV, HSE06 missed the measured gap by 0.3 eV on average, and was up to about 1 eV too narrow in ionic ones."}, "notes": ["The change that spin–orbit coupling makes to the gap is from HSE06 made self-consistent with it.", "In our tests on 16 gaps under 4 eV, HSE06 with the coupling was 0.2 eV narrower than measured on average, and it can be 1 eV narrower in an ionic crystal."], "caution": "The crystal's structure or ground state is in some doubt; see the notes after the results.", "values": {"band_gap_eV": 1.82, "gap_type": "direct", "valence_top_at": "Γ", "conduction_bottom_at": "Γ", "least_direct_gap_eV": 1.82, "band_gap_with_spin_orbit_eV": 1.68, "least_direct_gap_with_spin_orbit_eV": 1.68}, "structure": {"cell": {"a": 12.956, "b": 8.725, "c": 6.951}, "sites": [["Tl", "4a", 0.1143, 0.1289, 0], ["Pb", "4a", 0.1277, 0.6164, 0.033], ["P", "4a", 0.1515, 0.3728, 0.4852], ["Se", "4a", 0.0495, 0.1702, 0.4887], ["Se", "4a", 0.061, 0.5887, 0.4621], ["Se", "4a", 0.2491, 0.3768, 0.7457], ["Se", "4a", 0.2398, 0.858, 0.7416]], "relaxed_in": "r²SCAN+rVV10", "starting_structure": "a guess, made by putting other elements into another crystal's structure, and relaxing or resizing it with learned potentials"}, "ground_state": {"method": "r²SCAN+rVV10", "program": "dft", "energy_above_hull_meV_per_atom": 0, "band_gap_eV": 1.41, "band_gap_with_spin_orbit_eV": 1.28, "magnetic_order": "none"}, "notes_on_the_results": {"notes": ["The remaining notes are on the crystal's structure and ground state.", "The ground state's band edges weren't searched for again with spin–orbit coupling, so its gap with that may be too wide."]}, "run_times": {"this_property": ["HSE06 single point with band energies, 2 runs (28 atoms, bands at 1 k-point): 1.8 min (8 k-points) and 4.1 min (18 k-points) on 32 vCPUs (AMD EPYC).", "HSE06+SOC single point with band energies (28 atoms, 8 k-points, bands at 1 k-point): 11 min on 32 vCPUs (AMD EPYC).", "Together these used 9.2 vCPU-hours."]}}